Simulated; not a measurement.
{"material": "P6₃/mmc Os(10-11) on Cm ScAl₃N₄(010) [wurtzite (11-20)]", "family": "metals on semiconductors and insulators", "design": {"substrate": "ScAl3N4", "film": "Os", "fit": 1}, "method": "One abrupt interface between two stoichiometric slabs in vacuum, at 0 K, with the film strained to the substrate. Indices are on the axes of each space group's standard setting. Each crystal was relaxed beforehand in r²SCAN+rVV10 in VASP. The learned potential PET-MAD ranked its faces and endings, and with D3 chose the arrangement, and but for magnetic metals and some other magnets set the film's thinning and inner displacements and each slab's far face, which DFT holds as they are. r²SCAN+rVV10 in our DFT code (PAW, 480 eV, dipole correction) relaxed up to 6 Å on each side of the interface, and the same atoms of each slab alone, for up to three pairs of endings. The values are those of the pair with the highest work of separation less the cost of its two cuts, which is the potential's less what the bare slabs gain in DFT. Band edges are those of the unstrained bulk crystals in HSE06, plus any spin–orbit shift from r²SCAN in VASP, lined up by the atoms' potentials in each slab's middle, and followed to the interface along any field there.", "check_against_measurements": {"summary": "The barriers were compared with published measurements on 249 pairs, whatever face was measured and with a pair's two barriers related by its measured gap, and were 0.45 eV off for electrons and 0.53 for holes (root mean square), with the largest misses on wide gaps. Their differences between two substrates under one metal beat predicting none, though for electrons only narrowly without the gaps of over 5 eV, but those between two metals on one substrate didn't: they were 0.44 eV off against 0.38, though 70% of those measured at 0.2 eV or more had the right sign. The works were compared with those of 62 pairs, mostly from liquid drops on ceramics or glass and then raised by 28% (the median by which the solid metals' calculated surface energies exceed their liquids' measured surface tensions), and were 0.76 J/m² too high on average, most of all on nitrides, SiC and diamond, and their differences were worse than predicting none (1.04 against 0.54 J/m²). The dipole is unchecked. Where two metals' barriers were calculated to differ by 0.65 eV or more, the measured difference was typically a third of that, so a ranking of metals is the calculation's, and may not hold in real contacts. The 25 electron barriers that were calculated at 0.6 eV or less, with 1.5 eV or more for holes, were 0.5 eV too low on average. About a fifth of the library was added after this comparison: most of its magnets, ordered alloys and semimetals, every crystal of over 24 atoms, and those with Pr, Nd or a noble gas. Eleven electron barriers with those metals, seven of them Cr's, were then 0.77 eV off, or 0.43 without Cr on BN, which was 2.2 eV too low. Three more were stopped unfinished.", "properties": {"electron barrier": {"bar": "missed, with an error in a change of substrate of 0.63 eV, against a bar of 0.40 and 1.31 for predicting no change", "least_change_taken_as_resolved": "0.65 eV"}, "hole barrier": {"bar": "missed, with an error in a change of substrate of 0.80 eV, against a bar of 0.40 and 1.71 for predicting no change", "least_change_taken_as_resolved": "0.8 eV"}}, "failed": {"a barrier's change between two metals on one substrate": "an error of 0.44 eV, against a bar of 0.40 and 0.38 for predicting no change", "work of separation": "an error in a change of 1.04 J/m², against a bar of 0.45 and 0.54 for predicting no change"}}, "known_limit": "Against measurements of liquid metals on crystals with a gap, this method's works of separation did worse than predicting no change. They are those of ideal, clean faces, and can be many times the measured ones, above all on diamond, SiC and nitrides. Our DFT code often warns that a k-mesh, which is shifted off Γ, lacks the crystal's symmetry. For 107 bulk crystals with that warning, the HSE06 gaps were within 0.1 eV of VASP's. Its effect on the slabs is untested.", "warnings": ["ScAl₃N₄ is a small ordered cell, which stands for a crystal whose mixed atoms are usually disordered. Its gap and band edges may differ from a random one's by a few tenths of an eV.", "Nothing tests how far the two crystals would react in time, or whether this interface could be grown. Other faces, endings or oxygen contents can give very different values."], "substrate": {"formula": "ScAl3N4", "space_group": "Cm", "lattice_lengths_A": [11.554, 3.202, 5.592], "face": "(010)", "cells_in_the_ending": 1, "outer_planes_before_relaxing": "ScAl₃N₄, ScAl₃N₄ at 1.6 Å", "on_the_relaxed_bare_face": "each element's outermost atom lies at a depth of 0.0 Å for Sc, 0.1 Å for N and 0.4 Å for Al", "hse06_gap_eV": 5.04, "r2scan_rvv10_gap_without_spin_orbit_coupling_eV": 4.23, "spin_orbit_coupling_included": false, "bare_ionisation_energy_eV": 6.02, "bare_electron_affinity_eV": 0.98}, "film": {"formula": "Os", "space_group": "P6_3/mmc", "lattice_lengths_A": [2.728, 2.728, 4.315], "face": "(10-11)", "cells_in_the_ending": 1, "outer_planes_before_relaxing": "Os, Os at 0.3 Å, Os at 2.1 Å, Os at 2.4 Å", "note": "The lattice lengths are the unstrained crystal's, and the bare levels the strained film's.", "bare_work_function_eV": 5.31}, "fit": "4 cells of Os(10-11) on 1 of ScAl₃N₄(010), with [1-210] along [001], in 56.5 Å² and 144 atoms; the film is strained by +2.8% and +2.5% in the plane and −1.6% along its normal", "values": {"electron_barrier_eV": 2.63, "hole_barrier_eV": 2.41, "work_of_separation_J_per_m2": 2.71, "shortest_distance_across_A": 2.07, "interface_dipole_eV": 1.71}, "standard_errors": {}, "definitions": {"electron_barrier_eV": "The substrate's conduction edge less the Fermi level.", "hole_barrier_eV": "The Fermi level less the substrate's valence edge.", "work_of_separation_J_per_m2": "The energy to part the interface into two relaxed slabs, with the film still strained.", "shortest_distance_across_A": "The shortest distance between an atom of the substrate and one of the film.", "interface_dipole_eV": "How far joining raises the film's levels against the substrate's, from where a common vacuum level puts them."}, "search": ["the learned potential PET-MAD, with D3's dispersion, relaxed 32 placings, and has a work of separation of 2.71 J/m² for this one", "ScAl₃N₄ ends, before relaxing and in one cell of its face, in ScAl₃N₄, ScAl₃N₄ at 1.6 Å", "Os ends, before relaxing and in one cell of its face, in Os, Os at 0.3 Å, Os at 2.1 Å, Os at 2.4 Å", "ScAl₃N₄'s indices are on its ordered cell's axes, and its (010) is the (11-20) face of its parent wurtzite"], "other_endings": [], "bonding": "shortest distance across 2.07 Å (Os–N, the film's atom first); contacts within 1.17 times their covalent radii and 0.7 Å of both atoms' shortest: Os–N 8.8 per nm² at 2.07–2.47 Å, Os–Al 10.6 per nm² at 2.41–2.98 Å, Os–Sc 3.5 per nm² at 2.49–3.15 Å", "structure": {"cell_A": [[5.592, 0.0, 0.0], [0.0, 10.111, 0.0], [0.0, 0.0, 43.2]], "symbols": "Sc Al Al Al N N N N Sc Al Al Al N N N N Sc Al Al Al N N N N Sc Al Al Al N N N N Sc Al Al Al N N N N Sc Al Al Al N N N N Sc Al Al Al N N N N Sc Al Al Al N N N N Sc Al Al Al N N N N Sc Al Al Al N N N N Sc Al Al Al N N N N Sc Al Al Al N N N N Os Os Os Os Os Os Os Os Os Os Os Os Os Os Os Os Os Os Os Os Os Os Os Os Os Os Os Os Os Os Os Os Os Os Os Os Os Os Os Os Os Os Os Os Os Os Os Os", "substrate_atoms": 96, "positions_from_the_learned_potential_A": [[2.72, 4.99, 6.55], [4.48, 2.71, 7.13], [3.01, 0.13, 7.0], [4.41, 7.66, 7.03], [4.64, 4.47, 6.83], [2.86, 1.93, 6.91], [4.55, 9.41, 6.63], [2.78, 6.93, 6.91], [0.03, 10.06, 8.22], [1.87, 7.6, 8.36], [5.57, 5.1, 8.32], [1.83, 2.55, 8.37], [2.0, 9.51, 8.36], [0.0, 7.06, 8.38], [1.73, 4.41, 8.24], [0.01, 2.03, 8.42], [2.77, 5.04, 9.9], [4.69, 2.62, 10.01], [2.84, 0.04, 9.97], [4.64, 7.6, 9.99], [4.78, 4.52, 9.97], [2.82, 2.01, 9.97], [4.58, 9.48, 9.9], [2.78, 7.12, 9.99], [0.0, 10.11, 11.55], [1.91, 7.68, 11.55], [0.04, 5.11, 11.55], [1.86, 2.54, 11.55], [2.0, 9.58, 11.55], [0.04, 7.07, 11.55], [1.76, 4.41, 11.55], [0.0, 2.08, 11.55], [2.8, 5.05, 13.15], [4.7, 2.63, 13.15], [2.83, 0.05, 13.15], [4.66, 7.6, 13.15], [4.79, 4.53, 13.15], [2.84, 2.01, 13.15], [4.55, 9.47, 13.15], [2.8, 7.13, 13.15], [0.0, 10.11, 14.76], [1.91, 7.68, 14.76], [0.04, 5.11, 14.76], [1.86, 2.54, 14.76], [2.0, 9.58, 14.76], [0.04, 7.07, 14.76], [1.76, 4.41, 14.76], [0.0, 2.08, 14.76], [2.8, 5.05, 16.36], [4.7, 2.63, 16.36], [2.83, 0.05, 16.36], [4.66, 7.6, 16.36], [4.79, 4.53, 16.36], [2.84, 2.01, 16.36], [4.55, 9.47, 16.36], [2.8, 7.13, 16.36], [0.0, 10.11, 17.96], [1.91, 7.68, 17.96], [0.04, 5.11, 17.96], [1.86, 2.54, 17.96], [2.0, 9.58, 17.96], [0.04, 7.07, 17.96], [1.76, 4.41, 17.96], [0.0, 2.08, 17.96], [2.79, 5.04, 19.58], [4.7, 2.62, 19.55], [2.83, 0.05, 19.55], [4.65, 7.6, 19.52], [4.79, 4.52, 19.56], [2.83, 2.02, 19.57], [4.55, 9.47, 19.55], [2.8, 7.12, 19.53], [0.01, 0.01, 21.13], [1.89, 7.67, 21.08], [0.03, 5.08, 21.14], [1.86, 2.56, 21.14], [1.99, 9.58, 21.15], [0.03, 7.04, 21.1], [1.77, 4.43, 21.24], [0.0, 2.09, 21.18], [2.76, 5.05, 22.9], [4.7, 2.58, 22.79], [2.86, 0.04, 22.74], [4.62, 7.61, 22.63], [4.73, 4.47, 22.74], [2.84, 2.0, 22.73], [4.56, 9.46, 22.71], [2.81, 7.09, 22.64], [0.03, 9.92, 24.36], [1.87, 7.66, 24.14], [5.52, 5.15, 24.26], [1.98, 2.58, 24.28], [2.05, 9.51, 24.3], [0.07, 7.05, 24.11], [1.62, 4.41, 24.5], [5.53, 1.92, 24.45], [5.37, 0.19, 36.65], [3.97, 2.43, 36.36], [5.37, 4.09, 34.73], [5.37, 1.36, 34.4], [3.97, 2.89, 32.67], [3.97, 0.16, 32.31], [5.36, 1.73, 30.63], [3.98, 4.07, 30.29], [3.91, 0.58, 28.56], [5.36, 2.91, 28.23], [4.03, 4.52, 26.54], [4.02, 1.81, 26.16], [1.18, 5.24, 36.65], [5.37, 7.48, 36.36], [1.18, 9.14, 34.73], [1.18, 6.42, 34.4], [5.37, 7.94, 32.67], [5.37, 5.22, 32.31], [1.18, 6.78, 30.63], [5.37, 9.12, 30.28], [5.37, 5.61, 28.53], [1.23, 7.9, 28.22], [5.32, 9.52, 26.8], [5.37, 6.96, 26.21], [2.57, 0.19, 36.65], [1.18, 2.43, 36.36], [2.57, 4.09, 34.73], [2.57, 1.36, 34.4], [1.17, 2.89, 32.67], [1.18, 0.16, 32.31], [2.57, 1.75, 30.64], [1.15, 4.06, 30.29], [1.24, 0.53, 28.6], [2.58, 2.87, 28.19], [1.22, 4.47, 26.54], [1.07, 1.73, 26.32], [3.97, 5.24, 36.65], [2.58, 7.48, 36.36], [3.97, 9.14, 34.73], [3.97, 6.42, 34.4], [2.57, 7.94, 32.67], [2.57, 5.22, 32.31], [3.98, 6.78, 30.64], [2.59, 9.12, 30.31], [2.56, 5.53, 28.6], [3.9, 7.92, 28.26], [2.53, 9.56, 26.4], [2.71, 6.75, 26.32]], "relaxed_positions_A": [[2.72, 4.99, 6.55], [4.48, 2.71, 7.13], [3.01, 0.13, 7.0], [4.41, 7.66, 7.03], [4.64, 4.47, 6.83], [2.86, 1.93, 6.91], [4.55, 9.41, 6.63], [2.78, 6.93, 6.91], [0.03, 10.06, 8.22], [1.87, 7.6, 8.36], [5.57, 5.1, 8.32], [1.83, 2.55, 8.37], [2.0, 9.51, 8.36], [0.0, 7.06, 8.38], [1.73, 4.41, 8.24], [0.01, 2.03, 8.42], [2.77, 5.04, 9.9], [4.69, 2.62, 10.01], [2.84, 0.04, 9.97], [4.64, 7.6, 9.99], [4.78, 4.52, 9.97], [2.82, 2.01, 9.97], [4.58, 9.48, 9.9], [2.78, 7.12, 9.99], [0.0, 10.11, 11.55], [1.91, 7.68, 11.55], [0.04, 5.11, 11.55], [1.86, 2.54, 11.55], [2.0, 9.58, 11.55], [0.04, 7.07, 11.55], [1.76, 4.41, 11.55], [0.0, 2.08, 11.55], [2.8, 5.05, 13.15], [4.7, 2.63, 13.15], [2.83, 0.05, 13.15], [4.66, 7.6, 13.15], [4.79, 4.53, 13.15], [2.84, 2.01, 13.15], [4.55, 9.47, 13.15], [2.8, 7.13, 13.15], [0.0, 10.11, 14.76], [1.91, 7.68, 14.76], [0.04, 5.11, 14.76], [1.86, 2.54, 14.76], [2.0, 9.58, 14.76], [0.04, 7.07, 14.76], [1.76, 4.41, 14.76], [0.0, 2.08, 14.76], [2.8, 5.05, 16.36], [4.7, 2.63, 16.36], [2.83, 0.05, 16.36], [4.66, 7.6, 16.36], [4.79, 4.53, 16.36], [2.84, 2.01, 16.36], [4.55, 9.47, 16.36], [2.8, 7.13, 16.36], [0.0, 10.11, 17.96], [1.91, 7.68, 17.96], [0.04, 5.11, 17.96], [1.86, 2.54, 17.96], [2.0, 9.58, 17.96], [0.04, 7.07, 17.96], [1.76, 4.41, 17.96], [0.0, 2.08, 17.96], [2.79, 5.03, 19.6], [4.7, 2.62, 19.56], [2.83, 0.05, 19.56], [4.65, 7.6, 19.53], [4.79, 4.52, 19.56], [2.83, 2.02, 19.56], [4.55, 9.47, 19.55], [2.8, 7.11, 19.53], [0.01, 0.01, 21.15], [1.88, 7.66, 21.1], [0.02, 5.09, 21.16], [1.86, 2.56, 21.16], [1.99, 9.57, 21.15], [0.03, 7.04, 21.1], [1.77, 4.43, 21.26], [0.01, 2.08, 21.17], [2.75, 5.04, 22.94], [4.71, 2.57, 22.8], [2.84, 0.04, 22.75], [4.62, 7.6, 22.65], [4.73, 4.47, 22.74], [2.85, 2.0, 22.73], [4.54, 9.45, 22.7], [2.8, 7.08, 22.65], [0.0, 9.89, 24.37], [1.87, 7.66, 24.18], [5.49, 5.14, 24.3], [1.91, 2.56, 24.27], [2.04, 9.5, 24.3], [0.07, 7.04, 24.12], [1.59, 4.39, 24.52], [5.62, 1.87, 24.37], [5.35, 0.19, 36.67], [3.95, 2.44, 36.38], [5.35, 4.1, 34.75], [5.35, 1.37, 34.42], [3.95, 2.9, 32.69], [3.95, 0.17, 32.33], [5.34, 1.74, 30.64], [3.97, 4.07, 30.3], [3.88, 0.56, 28.6], [5.35, 2.91, 28.21], [4.0, 4.49, 26.56], [4.0, 1.77, 26.24], [1.16, 5.25, 36.67], [5.35, 7.49, 36.38], [1.16, 9.15, 34.75], [1.16, 6.43, 34.42], [5.35, 7.95, 32.69], [5.35, 5.23, 32.33], [1.15, 6.78, 30.65], [5.34, 9.12, 30.3], [5.38, 5.59, 28.55], [1.24, 7.92, 28.24], [5.28, 9.48, 26.81], [5.36, 6.94, 26.26], [2.55, 0.19, 36.67], [1.16, 2.44, 36.38], [2.55, 4.1, 34.75], [2.55, 1.37, 34.42], [1.15, 2.9, 32.69], [1.16, 0.17, 32.33], [2.55, 1.76, 30.65], [1.14, 4.05, 30.31], [1.2, 0.51, 28.62], [2.56, 2.86, 28.2], [1.22, 4.44, 26.56], [1.04, 1.7, 26.35], [3.95, 5.25, 36.67], [2.56, 7.49, 36.38], [3.95, 9.15, 34.75], [3.95, 6.43, 34.42], [2.55, 7.95, 32.69], [2.55, 5.23, 32.33], [3.97, 6.79, 30.67], [2.57, 9.11, 30.32], [2.53, 5.54, 28.62], [3.87, 7.91, 28.29], [2.51, 9.54, 26.43], [2.7, 6.73, 26.34]], "largest_force_eV_per_A": 0.052}, "run_times": ["structure search with the learned potential PET-MAD and D3 (144 atoms): 323 s on 16 vCPUs (Intel Xeon).", "r²SCAN+rVV10 potentials and edges of a bulk crystal in our DFT code (8 atoms): 4 s on 16 vCPUs (AMD EPYC).", "HSE06 band edges of a bulk crystal in our DFT code (8 atoms): 8 s on 16 vCPUs (AMD EPYC).", "r²SCAN+rVV10 relaxation of a slab in our DFT code, 3 runs (48 to 144 atoms): 60 to 553 s each on 16 vCPUs (Intel Xeon).", "r²SCAN+rVV10 single point of a slab in our DFT code, 3 runs (48 to 144 atoms): 70 to 351 s each on 16 vCPUs (Intel Xeon)."]}